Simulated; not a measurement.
{"formula": "Y6NiS4", "space_group": "Cmcm", "property": "Bader charges", "method": {"name": "r²SCAN, with Bader's analysis of the density", "program": "our DFT code", "known_error": "In our tests on over 100 crystals, our DFT code's and VASP's mean charges of an element differed by 0.01 e in the median, and by about 0.3 e at most, in perchlorates, where our DFT code's match a calculation with all the electrons."}, "notes": ["Sites are numbered by element in the order of the structure's list, and are given only where an element's atoms differ by 0.05 e or more.", "A Bader charge is not an oxidation state: in a salt it's usually smaller, and in an alloy it also counts how the atoms share the space.", "Our own script averages the atoms' charges, and gives any maximum of the density on a bond between two like atoms of a non-metal or metalloid to those atoms."], "caution": "Some of these results are doubtful; see the notes after them.", "values": {"mean_charges_e": null}, "structure": {"cell": {"a": 3.822, "b": 12.871, "c": 20.102}, "sites": [["Y", "4a", 0, 0, 0], ["Y", "4c", 0, 0.1783, 0.25], ["Y", "8f", 0, 0.2736, 0.5871], ["Y", "8f", 0, 0.4419, 0.1666], ["Ni", "4c", 0, 0.8352, 0.25], ["S", "8f", 0, 0.0859, 0.1245], ["S", "8f", 0, 0.3604, 0.0393]], "relaxed_in": "r²SCAN", "starting_structure": "a guess, made by putting other elements into another crystal's structure, and relaxing or resizing it with learned potentials"}, "ground_state": {"method": "r²SCAN", "program": "our DFT code", "energy_above_hull_meV_per_atom": 6, "magnetic_order": "ferromagnetic", "kind_of_order_is_decided_in_this_method": false}, "notes_on_the_results": {"notes": ["A run for this analysis departs from the ground state's: a moment differs by 0.55 μB. So one of the two isn't converged, or they are in different states. For that reason its figures, which follow, don't count as the crystal's values.", "Bader charges, in e, as each element's mean: Y +1.56, Ni −2.57 and S −1.69.", "Where an element's atoms differ, their charges by site are: Y1 +1.75, Y2 +1.41, Y3 +1.68 and Y4 +1.41.", "The atoms' regions have mean volumes, in Å³, of: Y 17.5, Ni 35.4 and S 26.7.", "The remaining notes are on the crystal's structure and ground state.", "The magnetic order is undecided, since a rougher run with opposed spins, which are slight within the atomic spheres, ended near or below parallel spins and wasn't followed up. DFT often gives a metal weak moments that the real one lacks, so this one's may not be real."]}, "run_times": {"this_property": ["Our DFT code, r²SCAN single point with Bader charges, 2 runs (22 atoms, 216 k-points, spin-polarised): 2.2 to 4.2 min each on 16 vCPUs (AMD EPYC)."]}}